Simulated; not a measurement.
{"formula": "BaSrBi4", "space_group": "Pm", "property": "orbital make-up of the electronic states", "method": {"name": "r²SCAN+rVV10, with Löwdin's projections of the states", "program": "our DFT code", "known_error": "In our tests on 61 crystals, our DFT code and VASP agreed within 0.05 eV on a centre and 1 point on a share nine times in ten, but another choice of orbitals often changes a share by 10 to 60% of itself, and typically moves a centre by 0.1 eV, or by 0.3 for an early metal's d and 0.7 for a metal's p."}, "notes": ["Our DFT code projects the states on free atoms' orbitals, made orthogonal by Löwdin's method, and our own script averages over energy, so counts and shares are approximate.", "A shell's centre is the mean energy of the middle 80% of its filled states, over all its element's atoms, and its marks are the means around their 10% and 90% points. Its count includes its share of the bonds, so a formally empty shell has one too.", "Energies are from the Fermi level, and states are counted down to −17 eV. A shell may have gaps between its marks, so its centre is a mean and needn't be a level. Weight in a distant band can pull a mark far out, and the centre too.", "Densities of states are of both spins, and are converged to about 5%, except beside narrow peaks and in dips. Those at the Fermi level are averaged over about 0.1 eV, so beside a steep edge they take in its tail.", "The rest of the states lies in shells that aren't named, such as most elements' outer s, or in no orbital, as between the atoms. Most metals' empty p shells aren't projected on, so their neighbours' counts and shares take in part of that weight.", "The empty d shells of Ba and Sr are projected on for the shares, and not for the counts.", "The d shells of Ba and Sr are wide enough to take in part of the neighbours' states, so their weight at the Fermi level can be too high.", "These states are calculated without spin–orbit coupling, which would split Ba 5p and Bi 6p."], "structure": {"cell": {"a": 5.088, "b": 4.583, "c": 9.43, "beta": 103.21}, "sites": [["Ba", "1a", 0, 0, 0], ["Sr", "1b", 0.1715, 0.5, 0.4121], ["Bi", "1a", 0.389, 0, 0.7186], ["Bi", "1a", 0.6401, 0, 0.337], ["Bi", "1b", 0.546, 0.5, 0.107], ["Bi", "1b", 0.7739, 0.5, 0.6779]], "relaxed_in": "r²SCAN+rVV10", "starting_structure": "a guess, made by putting other elements into another crystal's structure, and relaxing or resizing it with learned potentials"}, "values": {"filled_shells": {"Ba 5p": {"electrons_per_atom": 6.0, "centre_eV": -14.12, "lower_mark_eV": -14.3, "upper_mark_eV": -13.5}, "Bi 6s": {"electrons_per_atom": 1.9, "centre_eV": -10.96, "lower_mark_eV": -12.3, "upper_mark_eV": -8.1}, "Bi 6p": {"electrons_per_atom": 3.7, "centre_eV": -2.5, "lower_mark_eV": -5.1, "upper_mark_eV": -1.0}}, "states_at_the_fermi_level_per_eV_per_atom": 0.17, "mean_states_per_eV_per_atom_in_ranges_from_the_fermi_level": {"−1.5 to 0 eV": 0.4, "−0.3 to 0 eV": 0.11, "0 to 0.3 eV": 0.33, "0 to 1.5 eV": 0.57}, "shares_at_the_fermi_level_percent": {"Bi 6p": 74, "Ba 5d": 9, "Sr 4d": 7, "Bi 6s": 6, "the rest": 5}, "states_at_the_fermi_level_per_eV_per_atom_of_its_element": {"Ba 5d": 0.092, "Sr 4d": 0.071, "Bi 6s": 0.015, "Bi 6p": 0.19}}, "ground_state": {"method": "r²SCAN+rVV10", "program": "our DFT code", "energy_above_hull_meV_per_atom": 3, "magnetic_order": "none"}, "notes_on_the_results": {"notes": ["Within 1.5 eV of the Fermi level the density of states, per eV and atom and averaged over about 0.1 eV, is highest (0.75) at +1.30 eV. Within 1.5 eV of the Fermi level it is lowest (0.097) at −0.15 eV.", "The remaining notes are on the crystal's structure and ground state.", "Spin–orbit coupling takes the ground state's density of states at the Fermi level from 0.17 to 0.23 per eV per atom."]}, "run_times": {"this_property": ["Our DFT code, r²SCAN+rVV10 single point with density of states, 2 runs (6 atoms, 224 k-points, 1,274-point k-mesh for the density of states): 53 to 56 s each on 16 vCPUs (AMD EPYC).", "Of these, the runs added for the analysis of the shells (methods run: r²SCAN+rVV10) used 14 vCPU-minutes.", "Of these, the runs added for the analysis of the Fermi level (methods run: r²SCAN+rVV10) used 15 vCPU-minutes.", "A calculation may also rest on runs that weren't added for it."]}}